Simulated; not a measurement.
{"formula": "Ra2InO3Br", "space_group": "P4/nmm", "property": "effective masses", "method": {"name": "r²SCAN without spin–orbit coupling or phonons, as the bare bands' conductivity masses, averaged over each edge's carriers at 300 K", "program": "The DFT code and BoltzTraP2 26.3.1", "known_error": "In our tests against HSE06 with spin–orbit coupling, r²SCAN's mean masses were 8% off for the electrons of 12 semiconductors and 13% off for the holes of nine, which were mostly too light."}, "notes": ["A carrier's mass is the harmonic mean over directions.", "The distance to the next band is the least at one k-point, among the states within 0.1 eV of the edge.", "Values are capped at 50 mₑ. A heavier mass is only rough, and the interpolation's noise can make it far too light.", "The remaining notes are on the crystal's structure and ground state.", "Nearly all the compounds of Ra from which the hull is built are copies of like elements' compounds, so a missing competing phase is likelier than usual.", "The gap of an oxide of Zn, Cd, In or tetravalent Sn in r²SCAN is often half the real one."], "values": {"electron_mass_mₑ": 0.32, "electron_masses_by_direction_mₑ": {"in the ab plane": 0.28, "along c": 0.47}, "electron_density_of_states_mass_mₑ": 0.32, "effective_density_of_conduction_states_at_300_K_per_cm3": 4.6e+18, "conduction_bottom_at": "Γ", "distance_to_the_next_conduction_band_eV": 0.26, "hole_mass_mₑ": 1.1, "hole_masses_by_direction_mₑ": {"in the ab plane": 0.75, "along c": "over 50"}, "hole_density_of_states_mass_mₑ": 2.4, "effective_density_of_valence_states_at_300_K_per_cm3": 9.4e+19, "valence_top_at": "M", "distance_to_the_next_valence_band_eV": 0.0}, "structure": {"origin_choice": 2, "cell": {"a": 4.318, "c": 16.103}, "sites": [["Ra", "2c", 0.25, 0.25, 0.0916], ["Ra", "2c", 0.25, 0.25, 0.3383], ["In", "2c", 0.25, 0.25, 0.7955], ["O", "2c", 0.25, 0.25, 0.9251], ["O", "4f", 0.75, 0.25, 0.2262], ["Br", "2c", 0.25, 0.25, 0.576]], "relaxed_in": "r²SCAN", "starting_structure": "a guess, made by putting other elements into another crystal's structure, with its cell estimated from like compounds, by learned potentials and a fit to DFT's volumes"}, "ground_state": {"method": "r²SCAN", "program": "dft", "energy_above_hull_meV_per_atom": 0, "magnetic_order": "none"}, "notes_on_the_results": {"notes": ["Holes, whose edge lies at M: 0.75 mₑ in the ab plane and over 8900 along c, with a harmonic mean of 1.13. Their density-of-states mass, with all bands and valleys, is 2.41 mₑ. Two bands meet at the edge, to within 5 meV."]}, "run_times": {"this_property": ["r²SCAN single point with band energies, 3 runs (14 atoms, 32 k-points): from 17 s (bands at 1 k-point) to 43 s (bands at 42 k-points) on 4 vCPUs (Intel Xeon), summing to 93 s.", "r²SCAN single point with band energies, 4 runs (14 atoms, 32 k-points): from 19 s (bands at 153 k-points) to 49 s (bands at 320 k-points) on 16 vCPUs (Intel Xeon), summing to 2.2 min.", "BoltzTraP2, band interpolation and Boltzmann transport (14 atoms, 10 bands, 321 irreducible k-points): 10 s on 4 vCPUs (AMD EPYC).", "Together these used 42 vCPU-minutes."]}}